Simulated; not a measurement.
{"formula": "Ra3Si6O9N4", "space_group": "P3", "property": "effective masses", "method": {"name": "r²SCAN without spin–orbit coupling or phonons, as the bare bands' conductivity masses, averaged over each edge's carriers at 300 K", "program": "The DFT code and BoltzTraP2 26.3.1"}, "notes": ["A carrier's mass is the harmonic mean over directions.", "The distance to the next band is the least at one k-point, among the states within 0.1 eV of the edge.", "Coordinates of k are in the reciprocal axes of the conventional cell.", "The remaining notes are on the crystal's structure and ground state.", "Nearly all the compounds of Ra from which the hull is built are copies of like elements' compounds, so a missing competing phase is likelier than usual.", "The gap in r²SCAN is typically 20 to 30% too narrow, by our tests."], "caution": "Some of these results are doubtful; see the notes after them.", "values": {"electron_mass_mₑ": 0.38, "electron_masses_by_direction_mₑ": {"in the ab plane": 0.4, "along c": 0.36}, "electron_density_of_states_mass_mₑ": 0.38, "effective_density_of_conduction_states_at_300_K_per_cm3": 5.9e+18, "conduction_bottom_at": "Γ", "distance_to_the_next_conduction_band_eV": 1.51, "hole_mass_mₑ": 6.3, "hole_masses_by_direction_mₑ": {"in the ab plane": 5.2, "along c": 10}, "hole_density_of_states_mass_mₑ": 11, "effective_density_of_valence_states_at_300_K_per_cm3": 9.2e+20, "valence_top_at": "near k = (0.33, 0.33, 0.33)", "distance_to_the_next_valence_band_eV": 0.15}, "structure": {"cell": {"a": 7.319, "c": 6.946}, "sites": [["Ra", "1a", 0, 0, 0], ["Ra", "1b", "1/3", "2/3", 0.127], ["Ra", "1c", "2/3", "1/3", 0.1969], ["Si", "3d", 0.0411, 0.789, 0.4914], ["Si", "3d", 0.453, 0.0765, 0.6964], ["O", "3d", 0.0143, 0.7272, 0.2681], ["O", "3d", 0.1178, 0.4079, 0.5536], ["O", "3d", 0.4001, 0.023, 0.9193], ["N", "1a", 0, 0, 0.5404], ["N", "3d", 0.4261, 0.2945, 0.6313]], "relaxed_in": "r²SCAN", "starting_structure": "a guess, made by putting other elements into another crystal's structure, with its cell estimated from like compounds, by learned potentials and a fit to DFT's volumes"}, "ground_state": {"method": "r²SCAN", "program": "dft", "energy_above_hull_meV_per_atom": 0, "magnetic_order": "none"}, "notes_on_the_results": {"on_the_method": {"known_error": "We have no test on bands as narrow as its holes', whose masses depend strongly on the functional, and whose real carriers often hop as small polarons, while in our tests the electrons' masses of 12 semiconductors were 8% off HSE06's."}}, "run_times": {"this_property": ["r²SCAN single point with band energies, 6 runs (22 atoms, 4×4×4 k-mesh): from 32 s (bands at 36 k-points) to 3.5 min (bands at 320 k-points) on 16 vCPUs (Intel Xeon), summing to 8.9 min.", "BoltzTraP2, band interpolation and Boltzmann transport (22 atoms, 4 bands, 374 irreducible k-points): 10 s on 4 vCPUs (Intel Xeon).", "Together these used 2.4 vCPU-hours."]}}